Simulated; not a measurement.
{"formula": "LiThPt", "space_group": "P4/nmm", "property": "Bader charges", "method": {"name": "r²SCAN, with Bader's analysis of the density", "program": "our DFT code", "known_error": "In our tests on over 100 crystals, our DFT code's and VASP's mean charges of an element differed by 0.01 e in the median, and by about 0.3 e at most, in perchlorates, where our DFT code's match a calculation with all the electrons."}, "notes": ["A Bader charge is not an oxidation state: in a salt it's usually smaller, and in an alloy it also counts how the atoms share the space.", "Our own script averages the atoms' charges, and gives any maximum of the density on a bond between two like atoms of a non-metal or metalloid to those atoms.", "Electrons between the atoms, as in an electride, count as an atom's unless the density has a maximum there.", "The values leave out spin–orbit coupling."], "caution": "The crystal's structure or ground state is in some doubt; see the notes after the results.", "values": {"mean_charges_e": {"Li": 0.84, "Th": 1.62, "Pt": -2.46}, "mean_basin_volumes_Å3": {"Li": 3.9, "Th": 24.5, "Pt": 37.4}}, "structure": {"origin_choice": 2, "cell": {"a": 4.052, "c": 8.018}, "sites": [["Li", "2a", 0.75, 0.25, 0], ["Th", "2c", 0.25, 0.25, 0.3272], ["Pt", "2c", 0.25, 0.25, 0.7208]], "relaxed_in": "r²SCAN", "starting_structure": "a guess, made by putting other elements into another crystal's structure, and relaxing or resizing it with learned potentials"}, "ground_state": {"method": "r²SCAN", "program": "our DFT code", "energy_above_hull_meV_per_atom": 0, "magnetic_order": "none"}, "notes_on_the_results": {"notes": ["The remaining notes are on the crystal's structure and ground state.", "Learned potentials relaxed some other structures of this formula and put them higher, and DFT didn't calculate them, so one may still be lower."]}, "run_times": {"this_property": ["Our DFT code, r²SCAN single point with Bader charges (6 atoms, 648 k-points): 32 s on 4 vCPUs (Intel Xeon)."]}}